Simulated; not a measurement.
{"series": "Adsorption of F on monoclinic ZrO₂(-111)", "what_changes": "how the surface is ended", "about": "These values are gathered from the members' own records, and the series may have further members that aren't given here. A pair of members is compared in the methods that have both. The methods disagree on it if two put it in opposite orders, each by more than any stated margin, and it's otherwise too close to tell if one is within that margin. Signs are counted likewise. A percentage is null where the mean size is within the margin. Agreement between methods doesn't show that they're right.", "quantities": [{"quantity": "adsorption energy, in eV", "methods_and_checks": ["Plane-wave PAW DFT, with one adsorbate in a periodic slab's cell. A learned potential proposed the poses, r²SCAN+rVV10 relaxed the best, and the other functionals took its lowest structure, which they relaxed again on metals and left as it was elsewhere, so another form may be lower in them. Each value is for the lowest structure found in which the adsorbate stays whole, counted from the clean slab and the free adsorbate, and is negative for binding. A member that reacted in every start, or in effect in its lowest structure, is missing. Reactions weren't searched for and no barrier was calculated, so a member with no remark on a lower product may be only metastable too. Members can also differ in their cell, as each one's coverage shows, and unlike surfaces in their slab's thickness and in how fully they're ended."], "members": [{"member": "bare monoclinic ZrO₂(-111)", "note": "0.8 per nm²; F bonded to the surface's Zr at 2.06 Å; its class is unchecked against measurements", "r²SCAN+rVV10": -3.14, "rev-vdW-DF2": -3.12, "RPBE-D3": -2.74, "HSE06-D3": -2.78, "ωB97M-V": -2.97}, {"member": "fluorinated monoclinic ZrO₂(-111), with 18.0 F per nm²", "note": "0.8 per nm²; F bonded to the surface's Zr at 1.94 Å, with 4 Zr–O and 1 Zr–F bonds of the slab opened; counted from a metastable form of the clean slab; its class is unchecked against measurements", "r²SCAN+rVV10": -1.83, "rev-vdW-DF2": -2.29, "RPBE-D3": -2.5, "HSE06-D3": -1.55, "ωB97M-V": -1.39}, {"member": "hydroxylated monoclinic ZrO₂(-111), with 4.5 bridging OH per nm²", "note": "0.8 per nm²; F bonded to the surface's Zr at 2.00 Å, hydrogen-bonded, with 1 Zr–O bond of the slab opened; its class is unchecked against measurements", "r²SCAN+rVV10": -2.95, "rev-vdW-DF2": -3.09, "RPBE-D3": -2.78, "HSE06-D3": -2.74, "ωB97M-V": -2.55}, {"member": "hydroxylated monoclinic ZrO₂(-111), with 2.3 terminal OH, 2.3 bridging OH and 2.3 H₂O per nm²", "note": "0.8 per nm²; F bonded to the surface's Zr at 2.01 Å, hydrogen-bonded; its class is unchecked against measurements", "r²SCAN+rVV10": -2.7, "rev-vdW-DF2": -2.83, "RPBE-D3": -2.52, "HSE06-D3": -2.38, "ωB97M-V": -2.3}], "agreement": {"margin": 0.05, "all methods": {"on_each_member's_sign": {"agree": 4, "disagree": 0}, "on_each_pair's_order": {"agree": 4, "disagree": 0, "too_close_to_tell": 2}}, "rev-vdW-DF2 against r²SCAN+rVV10": {"on_each_member's_sign": {"agree": 4, "disagree": 0}, "on_each_pair's_order": {"agree": 5, "disagree": 0, "too_close_to_tell": 1}, "mean_difference": -0.177, "mean_absolute_difference_as_percent_of_the_mean_size": 7.1, "mean_absolute_difference_in_changes_between_members_as_percent_of_their_mean_size": 34.7}, "RPBE-D3 against r²SCAN+rVV10": {"on_each_member's_sign": {"agree": 4, "disagree": 0}, "on_each_pair's_order": {"agree": 4, "disagree": 0, "too_close_to_tell": 2}, "mean_difference": 0.02, "mean_absolute_difference_as_percent_of_the_mean_size": 13.4, "mean_absolute_difference_in_changes_between_members_as_percent_of_their_mean_size": 77.0}, "HSE06-D3 against r²SCAN+rVV10": {"on_each_member's_sign": {"agree": 4, "disagree": 0}, "on_each_pair's_order": {"agree": 5, "disagree": 0, "too_close_to_tell": 1}, "mean_difference": 0.293, "mean_absolute_difference_as_percent_of_the_mean_size": 11.0, "mean_absolute_difference_in_changes_between_members_as_percent_of_their_mean_size": 11.7}, "ωB97M-V against r²SCAN+rVV10": {"on_each_member's_sign": {"agree": 4, "disagree": 0}, "on_each_pair's_order": {"agree": 6, "disagree": 0}, "mean_difference": 0.353, "mean_absolute_difference_as_percent_of_the_mean_size": 13.3, "mean_absolute_difference_in_changes_between_members_as_percent_of_their_mean_size": 19.4}}}]}